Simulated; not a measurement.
{"formula": "Ru5AuGa6", "space_group": "Immm", "property": "Bader charges", "method": {"name": "r²SCAN, with Bader's analysis of the density", "program": "our DFT code", "known_error": "In our tests on over 100 crystals, our DFT code's and VASP's mean charges of an element differed by 0.01 e in the median, and by about 0.3 e at most, in perchlorates, where our DFT code's match a calculation with all the electrons."}, "notes": ["Sites are numbered by element in the order of the structure's list, and are given only where an element's atoms differ by 0.05 e or more.", "A Bader charge is not an oxidation state: in a salt it's usually smaller, and in an alloy it also counts how the atoms share the space.", "Our own script averages the atoms' charges, and gives any maximum of the density on a bond between two like atoms of a non-metal or metalloid to those atoms.", "Electrons between the atoms, as in an electride, count as an atom's unless the density has a maximum there.", "The values leave out spin–orbit coupling."], "values": {"mean_charges_e": {"Ru": -0.57, "Au": -0.69, "Ga": 0.59}, "charges_of_unlike_sites_e": {"Ru1": -0.57, "Ru2": -0.5, "Ru3": -0.65}, "mean_basin_volumes_Å3": {"Ru": 16.4, "Au": 18.3, "Ga": 10.9}}, "structure": {"cell": {"a": 4.265, "b": 6.088, "c": 12.781}, "sites": [["Ru", "2a", 0, 0, 0], ["Ru", "4i", 0, 0, 0.3457], ["Ru", "4j", 0.5, 0, 0.1699], ["Au", "2d", 0.5, 0, 0.5], ["Ga", "4h", 0, 0.2726, 0.5], ["Ga", "8l", 0, 0.238, 0.1742]], "relaxed_in": "r²SCAN", "starting_structure": "a guess, made by putting other elements into another crystal's structure, and relaxing or resizing it with learned potentials"}, "ground_state": {"method": "r²SCAN", "program": "our DFT code", "energy_above_hull_meV_per_atom": 0, "magnetic_order": "none"}, "run_times": {"this_property": ["Our DFT code, r²SCAN single point with Bader charges (12 atoms, 540 k-points): 44 s on 4 vCPUs (AMD EPYC)."]}}